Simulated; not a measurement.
{"series": "Adsorption of the carboxylic acids, RCOOH, on bare CoSi₂(111), ending in a Si–Co–Si trilayer", "what_changes": "the group R", "about": "These values are gathered from the members' own records, and the series may have further members that aren't given here. A pair of members is compared in the methods that have both. The methods disagree on it if two put it in opposite orders, each by more than any stated margin, and it's otherwise too close to tell if one is within that margin. Signs are counted likewise. A percentage is null where the mean size is within the margin. Agreement between methods doesn't show that they're right.", "quantities": [{"quantity": "adsorption energy, in eV", "methods_and_checks": ["Plane-wave PAW DFT, with one adsorbate in a periodic slab's cell. A learned potential proposed the poses, r²SCAN+rVV10 relaxed the best, and the other functionals took its lowest structure, which they relaxed again on metals and left as it was elsewhere, so another form may be lower in them. Each value is for the lowest structure found in which the adsorbate stays whole, counted from the clean slab and the free adsorbate, and is negative for binding. A member that reacted in every start, or in effect in its lowest structure, is missing. Reactions weren't searched for and no barrier was calculated, so a member with no remark on a lower product may be only metastable too. Members can also differ in their cell, as each one's coverage shows, and unlike surfaces in their slab's thickness and in how fully they're ended."], "members": [{"member": "HCOOH", "note": "0.9 per nm²; O bonded to the surface's Si at 1.84 Å; the search also met a lower product of a reaction, at -1.87 eV in r²SCAN+rVV10; its class is unchecked against measurements", "r²SCAN+rVV10": -0.87, "rev-vdW-DF2": -0.66, "vdW-DF2": -0.25}, {"member": "AcOH", "note": "0.9 per nm²; O bonded to the surface's Si at 1.81 Å; the search also met a lower product of a reaction, at -1.93 eV in r²SCAN+rVV10; its class is unchecked against measurements", "r²SCAN+rVV10": -1.04, "rev-vdW-DF2": -0.82, "vdW-DF2": -0.34}, {"member": "EtCOOH", "note": "0.9 per nm²; O bonded to the surface's Si at 1.81 Å; the search also met a lower product of a reaction, at -1.96 eV in r²SCAN+rVV10; its class is unchecked against measurements", "r²SCAN+rVV10": -1.1, "rev-vdW-DF2": -0.88, "vdW-DF2": -0.4}, {"member": "CF3COOH", "note": "0.9 per nm²; O bonded to the surface's Si at 1.73 Å; the search also met a lower product of a reaction, at -2.16 eV in r²SCAN+rVV10; its class is unchecked against measurements; its own record has a doubt", "r²SCAN+rVV10": -1.2, "rev-vdW-DF2": -0.84}], "agreement": {"margin": 0.05, "all methods": {"on_each_member's_sign": {"agree": 4, "disagree": 0}, "on_each_pair's_order": {"agree": 4, "disagree": 0, "too_close_to_tell": 2}}, "rev-vdW-DF2 against r²SCAN+rVV10": {"on_each_member's_sign": {"agree": 4, "disagree": 0}, "on_each_pair's_order": {"agree": 4, "disagree": 0, "too_close_to_tell": 2}, "mean_difference": 0.253, "mean_absolute_difference_as_percent_of_the_mean_size": 24.0, "mean_absolute_difference_in_changes_between_members_as_percent_of_their_mean_size": 42.9}, "vdW-DF2 against r²SCAN+rVV10": {"on_each_member's_sign": {"agree": 3, "disagree": 0}, "on_each_pair's_order": {"agree": 3, "disagree": 0}, "mean_difference": 0.673, "mean_absolute_difference_as_percent_of_the_mean_size": 67.1, "mean_absolute_difference_in_changes_between_members_as_percent_of_their_mean_size": 34.8}}}]}